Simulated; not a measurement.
{"material": "P4/mmm Ba₂Nb₅O₉(001) on Pnnm PtO₂(110)", "family": "metals on semiconductors and insulators", "design": {"substrate": "PtO2", "film": "Ba2Nb5O9", "fit": 1}, "method": "One abrupt interface between two stoichiometric slabs in vacuum, at 0 K, with the film strained to the substrate. Indices are on the axes of each space group's standard setting. Each crystal was relaxed beforehand in r²SCAN+rVV10 in VASP. The learned potential PET-MAD ranked its faces and endings, and with D3 chose the arrangement, and but for magnetic metals and some other magnets set the film's thinning and inner displacements and each slab's far face, which DFT holds as they are. r²SCAN+rVV10 in our DFT code (PAW, 480 eV, dipole correction) relaxed up to 6 Å on each side of the interface, and the same atoms of each slab alone, for up to three pairs of endings. The values are those of the pair with the highest work of separation less the cost of its two cuts, which is the potential's less what the bare slabs gain in DFT. Band edges are those of the unstrained bulk crystals in HSE06, plus any spin–orbit shift from r²SCAN in VASP, lined up by the atoms' potentials in each slab's middle, and followed to the interface along any field there.", "check_against_measurements": {"summary": "The barriers were compared with published measurements on 249 pairs, whatever face was measured and with a pair's two barriers related by its measured gap, and were 0.45 eV off for electrons and 0.53 for holes (root mean square), with the largest misses on wide gaps. Their differences between two substrates under one metal beat predicting none, though for electrons only narrowly without the gaps of over 5 eV, but those between two metals on one substrate didn't: they were 0.44 eV off against 0.38, though 70% of those measured at 0.2 eV or more had the right sign. The works were compared with those of 62 pairs, mostly from liquid drops on ceramics or glass and then raised by 28% (the median by which the solid metals' calculated surface energies exceed their liquids' measured surface tensions), and were 0.76 J/m² too high on average, most of all on nitrides, SiC and diamond, and their differences were worse than predicting none (1.04 against 0.54 J/m²). The dipole is unchecked. Where two metals' barriers were calculated to differ by 0.65 eV or more, the measured difference was typically a third of that, so a ranking of metals is the calculation's, and may not hold in real contacts. The 25 electron barriers that were calculated at 0.6 eV or less, with 1.5 eV or more for holes, were 0.5 eV too low on average. About a fifth of the library was added after this comparison: most of its magnets, ordered alloys and semimetals, every crystal of over 24 atoms, and those with Pr, Nd or a noble gas. Eleven electron barriers with those metals, seven of them Cr's, were then 0.77 eV off, or 0.43 without Cr on BN, which was 2.2 eV too low. Three more were stopped unfinished.", "properties": {"electron barrier": {"bar": "missed, with an error in a change of substrate of 0.63 eV, against a bar of 0.40 and 1.31 for predicting no change", "least_change_taken_as_resolved": "0.65 eV"}, "hole barrier": {"bar": "missed, with an error in a change of substrate of 0.80 eV, against a bar of 0.40 and 1.71 for predicting no change", "least_change_taken_as_resolved": "0.8 eV"}}, "failed": {"a barrier's change between two metals on one substrate": "an error of 0.44 eV, against a bar of 0.40 and 0.38 for predicting no change", "work of separation": "an error in a change of 1.04 J/m², against a bar of 0.45 and 0.54 for predicting no change"}}, "known_limit": "Against measurements of liquid metals on crystals with a gap, this method's works of separation did worse than predicting no change. They are those of ideal, clean faces, and can be many times the measured ones, above all on diamond, SiC and nitrides.", "warnings": ["Nothing tests how far the two crystals would react in time, or whether this interface could be grown. Other faces, endings or oxygen contents can give very different values."], "caution": "Some of these results are doubtful; see the notes after them.", "substrate": {"formula": "PtO2", "space_group": "Pnnm", "lattice_lengths_A": [4.501, 4.525, 3.154], "face": "(110)", "cells_in_the_ending": 1, "outer_planes_before_relaxing": "O, O at 0.9 Å, Pt₂ at 1.2 Å, O at 1.5 Å", "on_the_relaxed_bare_face": "each element's outermost atom lies at a depth of 0.0 Å for O and 1.2 Å for Pt", "hse06_gap_eV": 2.11, "r2scan_rvv10_gap_without_spin_orbit_coupling_eV": 0.87, "spin_orbit_coupling_included": true, "bare_ionisation_energy_eV": 8.44, "bare_electron_affinity_eV": 6.33}, "film": {"formula": "Ba2Nb5O9", "space_group": "P4/mmm", "lattice_lengths_A": [4.168, 4.168, 12.203], "face": "(001)", "cells_in_the_ending": 1, "outer_planes_before_relaxing": "NbO₂, Nb₂O at 2.1 Å", "on_the_relaxed_bare_face": "each element's outermost atom lies at a depth of 0.0 Å for O, 0.1 Å for Nb and 6.2 Å for Ba", "note": "The lattice lengths are the unstrained crystal's, and the bare levels the strained film's.", "bare_work_function_eV": 2.65}, "fit": "5 cells of Ba₂Nb₅O₉(001) on 4 of PtO₂(110), with [2-10] along [1-12], in 80.5 Å² and 248 atoms; the film is strained by −3.1% and −4.3% in the plane and +2.7% along its normal", "values": {"electron_barrier_eV": 1.09, "hole_barrier_eV": 1.02, "work_of_separation_J_per_m2": 3.03, "shortest_distance_across_A": 1.93, "interface_dipole_eV": -4.77}, "standard_errors": {"work_of_separation_J_per_m2": 0.02, "electron_barrier_eV": 0.05, "hole_barrier_eV": 0.05, "interface_dipole_eV": 0.09, "shortest_distance_across_A": 0.25}, "definitions": {"electron_barrier_eV": "The substrate's conduction edge less the Fermi level.", "hole_barrier_eV": "The Fermi level less the substrate's valence edge.", "work_of_separation_J_per_m2": "The energy to part the interface into two relaxed slabs, with the film still strained.", "shortest_distance_across_A": "The shortest distance between an atom of the substrate and one of the film.", "interface_dipole_eV": "How far joining raises the film's levels against the substrate's, from where a common vacuum level puts them.", "standard_errors": "Rough allowances for tied endings, a field in a slab, charge in r²SCAN's bands or a semimetal's gap on the k-mesh. They aren't statistical, and leave out the method's own error."}, "search": ["the learned potential PET-MAD, with D3's dispersion, relaxed 32 placings of 2 pairs of endings, and has a work of separation of 2.97 J/m² for this one", "PtO₂ ends, before relaxing and in one cell of its face, in O, O at 0.9 Å, Pt₂ at 1.2 Å, O at 1.5 Å", "Ba₂Nb₅O₉ ends, before relaxing and in one cell of its face, in NbO₂, Nb₂O at 2.1 Å"], "other_endings": ["in the same DFT with Ba₂Nb₅O₉ ending in BaO, NbO₂ at 2.1 Å, which ranks 0.03 J/m² behind: electron barrier 0.99 eV, hole barrier 1.12 eV, dipole −4.94 eV and work of separation 2.99 J/m², with a bare work function of 2.38 eV for Ba₂Nb₅O₉ and Ba–O nearest across (its joined cell's furthest atom, of Ba, moved 0.89 Å; less sure, for a field in a slab and states deep in a bare slab's gap)", "another pair of endings ties with the first, in this ranking or in the potential's alone, so its values could have come first"], "bonding": "shortest distance across 1.93 Å (Nb–O, the film's atom first); contacts within 1.17 times their covalent radii and 0.7 Å of both atoms' shortest: Nb–O 9.9 per nm² at 1.93–2.39 Å, Nb–Pt 5.0 per nm² at 2.63–2.80 Å", "structure": {"cell_A": [[6.309, 6.383, 0.0], [-6.309, 6.383, 0.0], [0.0, 0.0, 48.0]], "symbols": "O O Pt Pt O O O O Pt Pt O O O O Pt Pt O O O O Pt Pt O O O O Pt Pt O O O O Pt Pt O O O O Pt Pt O O O O Pt Pt O O O O Pt Pt O O O O Pt Pt O O O O Pt Pt O O O O Pt Pt O O O O Pt Pt O O O O Pt Pt O O O O Pt Pt O O O O Pt Pt O O O O Pt Pt O O O O Pt Pt O O O O Pt Pt O O O O Pt Pt O O O O Pt Pt O O O O Pt Pt O O O O Pt Pt O O O O Pt Pt O O O O Pt Pt O O O O Pt Pt O O O O Pt Pt O O O O Pt Pt O O Ba O Nb O O O Ba O O Nb Nb Nb O Nb O O Ba O Nb O O O Ba O O Nb Nb Nb O Nb O O Ba O Nb O O O Ba O O Nb Nb Nb O Nb O O Ba O Nb O O O Ba O O Nb Nb Nb O Nb O O Ba O Nb O O O Ba O O Nb Nb Nb O Nb O O", "substrate_atoms": 168, "positions_from_the_learned_potential_A": [[-3.16, 9.55, 7.04], [4.73, 5.24, 7.96], [3.15, 6.45, 8.24], [-1.58, 9.65, 8.24], [-1.58, 7.67, 8.24], [3.15, 3.43, 9.49], [3.15, 6.04, 10.23], [-1.58, 8.29, 11.13], [-3.16, 9.51, 11.45], [4.73, 6.32, 11.45], [-1.58, 10.72, 11.76], [-3.15, 6.62, 12.66], [-3.15, 9.18, 13.43], [4.73, 5.1, 14.32], [3.15, 6.32, 14.64], [-1.58, 9.51, 14.64], [-1.58, 7.53, 14.96], [3.15, 3.45, 15.85], [3.15, 6.01, 16.62], [-1.58, 8.31, 17.51], [-3.15, 9.52, 17.83], [4.73, 6.33, 17.83], [-1.58, 10.74, 18.15], [-3.15, 6.66, 19.04], [-3.15, 9.22, 19.81], [4.73, 5.14, 20.7], [3.15, 6.35, 21.02], [-1.58, 9.54, 21.02], [-1.58, 7.56, 21.34], [3.15, 3.48, 22.23], [3.15, 6.04, 23.0], [-1.58, 8.32, 23.92], [-3.16, 9.55, 24.22], [4.73, 6.35, 24.2], [-1.58, 10.76, 24.53], [-3.16, 6.53, 25.42], [-3.15, 9.22, 26.2], [4.72, 5.09, 27.23], [-3.13, 6.22, 27.64], [-1.61, 9.54, 27.45], [-1.62, 7.51, 28.0], [3.1, 3.38, 28.7], [-0.0, 3.17, 7.04], [1.58, 5.24, 7.96], [-0.0, 6.45, 8.24], [1.57, 3.27, 8.24], [-4.73, 7.67, 8.24], [-0.0, 3.43, 9.49], [0.0, 6.04, 10.23], [1.58, 1.91, 11.13], [-0.0, 3.13, 11.45], [1.58, 6.32, 11.45], [1.58, 4.34, 11.76], [0.0, 0.24, 12.66], [0.0, 2.8, 13.43], [1.58, 5.1, 14.32], [0.0, 6.32, 14.64], [1.58, 3.12, 14.64], [-4.73, 7.53, 14.96], [-0.0, 3.45, 15.85], [0.0, 6.01, 16.62], [1.58, 1.93, 17.51], [-0.0, 3.14, 17.83], [1.58, 6.33, 17.83], [1.58, 4.35, 18.15], [-0.0, 0.28, 19.04], [0.0, 2.83, 19.81], [1.58, 5.14, 20.7], [0.0, 6.35, 21.02], [1.58, 3.16, 21.02], [-4.73, 7.56, 21.34], [0.0, 3.48, 22.23], [0.0, 6.04, 23.0], [1.58, 1.94, 23.93], [0.0, 3.16, 24.23], [1.58, 6.35, 24.2], [1.58, 4.38, 24.59], [0.0, 0.15, 25.39], [0.01, 2.77, 26.2], [1.51, 5.05, 27.79], [0.0, 12.65, 27.59], [1.57, 3.06, 27.43], [-4.69, 7.47, 27.93], [0.06, 2.92, 28.73], [-0.0, 9.55, 7.04], [-4.73, 5.24, 7.96], [-0.0, 0.07, 8.24], [1.57, 9.65, 8.24], [1.57, 7.67, 8.24], [-0.0, 9.81, 9.49], [0.0, 12.42, 10.23], [1.58, 8.29, 11.13], [-0.0, 9.51, 11.45], [-4.73, 6.32, 11.45], [1.58, 10.72, 11.76], [-0.0, 6.62, 12.66], [0.0, 9.18, 13.43], [-4.73, 5.1, 14.32], [0.0, 12.7, 14.64], [1.58, 9.51, 14.64], [1.58, 7.53, 14.96], [-0.0, 9.83, 15.85], [-0.0, 12.39, 16.62], [1.58, 8.31, 17.51], [0.0, 9.52, 17.83], [-4.73, 6.33, 17.83], [1.58, 10.74, 18.15], [0.0, 6.66, 19.04], [0.0, 9.22, 19.81], [-4.73, 5.14, 20.7], [0.0, 12.73, 21.02], [1.58, 9.54, 21.02], [1.58, 7.56, 21.34], [0.0, 9.87, 22.23], [0.0, 12.42, 23.0], [1.57, 8.33, 23.92], [-0.01, 9.54, 24.22], [-4.73, 6.35, 24.21], [1.57, 10.76, 24.55], [0.01, 6.51, 25.43], [-0.03, 9.19, 26.21], [-4.72, 5.05, 27.37], [-0.02, 6.32, 27.65], [1.57, 9.45, 27.42], [1.56, 7.5, 27.92], [-0.02, 9.74, 28.63], [3.15, 9.55, 7.04], [-1.58, 5.24, 7.96], [-3.16, 6.45, 8.24], [-1.58, 3.27, 8.24], [4.73, 7.67, 8.24], [-3.16, 3.43, 9.49], [-3.15, 6.04, 10.23], [-1.58, 1.91, 11.13], [3.15, 9.51, 11.45], [-1.58, 6.32, 11.45], [-1.58, 4.34, 11.76], [3.15, 6.62, 12.66], [3.15, 9.18, 13.43], [-1.58, 5.1, 14.32], [-3.15, 6.32, 14.64], [-1.58, 3.12, 14.64], [4.73, 7.53, 14.96], [-3.15, 3.45, 15.85], [-3.15, 6.01, 16.62], [-1.58, 1.93, 17.51], [3.15, 9.52, 17.83], [-1.58, 6.33, 17.83], [-1.58, 4.35, 18.15], [3.15, 6.66, 19.04], [3.15, 9.22, 19.81], [-1.58, 5.14, 20.7], [-3.15, 6.35, 21.02], [-1.58, 3.16, 21.02], [4.73, 7.56, 21.34], [-3.15, 3.48, 22.23], [-3.15, 6.04, 23.0], [-1.58, 1.95, 23.92], [3.15, 9.55, 24.23], [-1.58, 6.34, 24.21], [-1.58, 4.38, 24.58], [3.15, 6.57, 25.4], [3.16, 9.21, 26.21], [-1.55, 5.02, 27.79], [3.12, 6.26, 27.6], [-1.55, 2.99, 27.46], [4.7, 7.44, 27.85], [3.16, 9.46, 28.65], [-0.28, 3.75, 40.92], [0.98, 1.19, 40.96], [0.98, 1.19, 38.92], [1.61, 3.11, 38.95], [-0.91, 1.83, 38.95], [0.98, 1.19, 36.91], [-0.28, 3.75, 36.78], [1.61, 3.11, 34.81], [-0.91, 1.83, 34.85], [1.0, 1.2, 34.69], [1.61, 3.1, 32.58], [-0.94, 1.85, 32.7], [-0.28, 3.75, 32.68], [0.85, 1.24, 29.93], [1.6, 3.1, 30.64], [-0.92, 1.74, 30.67], [-2.8, 8.85, 40.92], [-1.55, 6.29, 40.96], [-1.54, 6.3, 38.92], [-0.91, 8.21, 38.95], [-3.44, 6.94, 38.95], [-1.55, 6.3, 36.91], [-2.81, 8.85, 36.78], [-0.91, 8.21, 34.82], [-3.43, 6.94, 34.77], [-1.54, 6.3, 34.67], [-0.93, 8.19, 32.63], [-3.47, 6.95, 32.53], [-2.81, 8.85, 32.68], [-1.54, 6.31, 29.88], [-0.95, 8.13, 30.62], [-3.5, 6.99, 30.55], [4.77, 6.3, 40.92], [-0.28, 10.12, 40.96], [-0.28, 10.13, 38.92], [0.35, 12.04, 38.95], [4.13, 4.38, 38.95], [-0.28, 10.13, 36.91], [4.76, 6.3, 36.78], [0.35, 12.05, 34.83], [4.13, 4.38, 34.84], [-0.29, 10.13, 34.7], [0.34, 12.04, 32.66], [4.16, 4.37, 32.68], [4.76, 6.3, 32.74], [-0.27, 10.13, 30.54], [0.37, 12.1, 30.63], [4.13, 4.49, 30.63], [-4.07, 5.02, 40.92], [3.5, 8.85, 40.96], [3.5, 8.85, 38.92], [-2.18, 4.38, 38.95], [1.61, 9.49, 38.95], [3.5, 8.85, 36.91], [-4.07, 5.02, 36.78], [-2.18, 4.39, 34.82], [1.61, 9.49, 34.85], [3.51, 8.85, 34.7], [-2.17, 4.4, 32.63], [1.63, 9.49, 32.69], [-4.06, 5.03, 32.68], [3.49, 8.88, 30.51], [-2.11, 4.48, 30.62], [1.6, 9.48, 30.66], [0.98, 7.58, 40.92], [2.24, 5.02, 40.96], [2.24, 5.02, 38.92], [2.87, 6.94, 38.95], [0.35, 5.66, 38.95], [2.24, 5.02, 36.91], [0.98, 7.58, 36.78], [2.86, 6.94, 34.83], [0.34, 5.66, 34.77], [2.23, 5.02, 34.68], [2.87, 6.95, 32.64], [0.4, 5.64, 32.53], [0.97, 7.57, 32.68], [2.35, 4.99, 29.89], [2.87, 6.89, 30.61], [0.41, 5.61, 30.55]], "relaxed_positions_A": [[-3.16, 9.55, 7.04], [4.73, 5.24, 7.96], [3.15, 6.45, 8.24], [-1.58, 9.65, 8.24], [-1.58, 7.67, 8.24], [3.15, 3.43, 9.49], [3.15, 6.04, 10.23], [-1.58, 8.29, 11.13], [-3.16, 9.51, 11.45], [4.73, 6.32, 11.45], [-1.58, 10.72, 11.76], [-3.15, 6.62, 12.66], [-3.15, 9.18, 13.43], [4.73, 5.1, 14.32], [3.15, 6.32, 14.64], [-1.58, 9.51, 14.64], [-1.58, 7.53, 14.96], [3.15, 3.45, 15.85], [3.15, 6.01, 16.62], [-1.58, 8.31, 17.51], [-3.15, 9.52, 17.83], [4.73, 6.33, 17.83], [-1.58, 10.74, 18.15], [-3.15, 6.66, 19.04], [-3.15, 9.22, 19.81], [4.73, 5.14, 20.7], [3.15, 6.35, 21.02], [-1.58, 9.54, 21.02], [-1.58, 7.56, 21.34], [3.15, 3.48, 22.23], [3.15, 6.04, 23.0], [-1.58, 8.35, 23.89], [-3.16, 9.57, 24.22], [4.73, 6.37, 24.19], [-1.58, 10.78, 24.54], [-3.16, 6.63, 25.39], [-3.16, 9.28, 26.21], [4.73, 5.19, 27.16], [-3.13, 6.29, 27.62], [-1.61, 9.63, 27.42], [-1.63, 7.6, 28.0], [3.11, 3.47, 28.67], [-0.0, 3.17, 7.04], [1.58, 5.24, 7.96], [-0.0, 6.45, 8.24], [1.57, 3.27, 8.24], [-4.73, 7.67, 8.24], [-0.0, 3.43, 9.49], [0.0, 6.04, 10.23], [1.58, 1.91, 11.13], [-0.0, 3.13, 11.45], [1.58, 6.32, 11.45], [1.58, 4.34, 11.76], [0.0, 0.24, 12.66], [0.0, 2.8, 13.43], [1.58, 5.1, 14.32], [0.0, 6.32, 14.64], [1.58, 3.12, 14.64], [-4.73, 7.53, 14.96], [0.0, 3.45, 15.85], [0.0, 6.01, 16.62], [1.58, 1.93, 17.51], [0.0, 3.14, 17.83], [1.58, 6.33, 17.83], [1.58, 4.35, 18.15], [0.0, 0.28, 19.04], [0.0, 2.83, 19.81], [1.58, 5.14, 20.7], [0.0, 6.35, 21.02], [1.58, 3.16, 21.02], [-4.73, 7.56, 21.34], [0.0, 3.48, 22.23], [0.0, 6.04, 23.0], [1.57, 1.97, 23.9], [-0.0, 3.18, 24.23], [1.58, 6.38, 24.2], [1.58, 4.4, 24.59], [-0.0, 0.21, 25.38], [0.01, 2.78, 26.21], [1.51, 5.12, 27.79], [0.01, 12.74, 27.59], [1.56, 3.14, 27.42], [-4.69, 7.55, 27.94], [0.05, 2.99, 28.73], [-0.0, 9.55, 7.04], [-4.73, 5.24, 7.96], [-0.0, 0.07, 8.24], [1.57, 9.65, 8.24], [1.57, 7.67, 8.24], [-0.0, 9.81, 9.49], [0.0, 12.42, 10.23], [1.58, 8.29, 11.13], [-0.0, 9.51, 11.45], [-4.73, 6.32, 11.45], [1.58, 10.72, 11.76], [0.0, 6.62, 12.66], [0.0, 9.18, 13.43], [-4.73, 5.1, 14.32], [0.0, 12.7, 14.64], [1.58, 9.51, 14.64], [1.58, 7.53, 14.96], [0.0, 9.83, 15.85], [0.0, 12.39, 16.62], [1.58, 8.31, 17.51], [0.0, 9.52, 17.83], [-4.73, 6.33, 17.83], [1.58, 10.74, 18.15], [0.0, 6.66, 19.04], [0.0, 9.22, 19.81], [-4.73, 5.14, 20.7], [0.0, 12.73, 21.02], [1.58, 9.54, 21.02], [1.58, 7.56, 21.34], [0.0, 9.87, 22.23], [0.0, 12.42, 23.0], [1.57, 8.35, 23.89], [-0.01, 9.56, 24.21], [-4.73, 6.37, 24.19], [1.57, 10.77, 24.54], [0.02, 6.56, 25.42], [-0.04, 9.23, 26.2], [-4.71, 5.16, 27.2], [-0.02, 6.43, 27.65], [1.56, 9.56, 27.38], [1.56, 7.61, 27.91], [-0.02, 9.87, 28.6], [3.15, 9.55, 7.04], [-1.58, 5.24, 7.96], [-3.16, 6.45, 8.24], [-1.58, 3.27, 8.24], [4.73, 7.67, 8.24], [-3.16, 3.43, 9.49], [-3.15, 6.04, 10.23], [-1.58, 1.91, 11.13], [3.15, 9.51, 11.45], [-1.58, 6.32, 11.45], [-1.58, 4.34, 11.76], [3.15, 6.62, 12.66], [3.15, 9.18, 13.43], [-1.58, 5.1, 14.32], [-3.15, 6.32, 14.64], [-1.58, 3.12, 14.64], [4.73, 7.53, 14.96], [-3.15, 3.45, 15.85], [-3.15, 6.01, 16.62], [-1.58, 1.93, 17.51], [3.15, 9.52, 17.83], [-1.58, 6.33, 17.83], [-1.58, 4.35, 18.15], [3.15, 6.66, 19.04], [3.15, 9.22, 19.81], [-1.58, 5.14, 20.7], [-3.15, 6.35, 21.02], [-1.58, 3.16, 21.02], [4.73, 7.56, 21.34], [-3.15, 3.48, 22.23], [-3.15, 6.04, 23.0], [-1.57, 1.97, 23.89], [3.15, 9.56, 24.22], [-1.58, 6.37, 24.21], [-1.58, 4.4, 24.6], [3.15, 6.65, 25.39], [3.16, 9.24, 26.2], [-1.53, 5.1, 27.76], [3.12, 6.32, 27.59], [-1.54, 3.07, 27.44], [4.69, 7.52, 27.9], [3.14, 9.63, 28.61], [-0.25, 3.77, 40.9], [1.01, 1.21, 40.94], [1.01, 1.21, 38.91], [1.64, 3.12, 38.93], [-0.88, 1.85, 38.93], [1.01, 1.21, 36.9], [-0.25, 3.77, 36.76], [1.64, 3.13, 34.8], [-0.88, 1.85, 34.86], [1.03, 1.21, 34.67], [1.63, 3.11, 32.57], [-0.9, 1.87, 32.72], [-0.25, 3.76, 32.63], [0.86, 1.25, 29.93], [1.62, 3.11, 30.62], [-0.92, 1.76, 30.69], [-2.77, 8.87, 40.9], [-1.52, 6.31, 40.94], [-1.51, 6.32, 38.91], [-0.88, 8.23, 38.93], [-3.41, 6.95, 38.93], [-1.52, 6.32, 36.9], [-2.78, 8.87, 36.76], [-0.88, 8.22, 34.79], [-3.4, 6.95, 34.76], [-1.51, 6.32, 34.63], [-0.9, 8.2, 32.6], [-3.44, 6.98, 32.48], [-2.78, 8.88, 32.62], [-1.52, 6.35, 29.81], [-0.91, 8.17, 30.58], [-3.49, 7.05, 30.51], [4.8, 6.32, 40.9], [-0.25, 10.14, 40.94], [-0.25, 10.15, 38.91], [0.38, 12.06, 38.93], [4.16, 4.4, 38.93], [-0.25, 10.14, 36.9], [4.79, 6.32, 36.76], [0.39, 12.06, 34.83], [4.15, 4.4, 34.81], [-0.26, 10.15, 34.67], [0.38, 12.07, 32.67], [4.15, 4.4, 32.65], [4.8, 6.32, 32.68], [-0.23, 10.15, 30.51], [0.39, 12.1, 30.62], [4.17, 4.52, 30.62], [-4.04, 5.04, 40.9], [3.53, 8.86, 40.94], [3.53, 8.87, 38.91], [-2.15, 4.4, 38.93], [1.64, 9.51, 38.93], [3.53, 8.87, 36.9], [-4.04, 5.04, 36.76], [-2.15, 4.42, 34.78], [1.64, 9.51, 34.81], [3.53, 8.88, 34.68], [-2.12, 4.45, 32.57], [1.66, 9.5, 32.65], [-4.03, 5.05, 32.61], [3.53, 8.9, 30.36], [-2.08, 4.49, 30.57], [1.65, 9.48, 30.62], [1.01, 7.6, 40.9], [2.27, 5.03, 40.94], [2.27, 5.04, 38.91], [2.9, 6.95, 38.93], [0.38, 5.68, 38.93], [2.27, 5.04, 36.9], [1.01, 7.59, 36.76], [2.89, 6.95, 34.81], [0.37, 5.68, 34.75], [2.25, 5.04, 34.66], [2.9, 6.95, 32.63], [0.42, 5.66, 32.47], [1.01, 7.59, 32.61], [2.39, 5.05, 29.87], [2.92, 6.95, 30.58], [0.46, 5.62, 30.5]], "largest_force_eV_per_A": 0.038}, "notes_on_the_results": {"warnings": ["The slab of PtO₂ carries a field, by which its levels are put 0.19 eV higher at the interface than in its middle. The values are less sure for that.", "Alone, the slab of PtO₂ has states deep in its gap, as a face that isn't fully reconstructed does. Its bare levels, the dipole and the work may therefore be far from a real surface's, and so may the line-up where the crystals hardly bond."]}, "run_times": ["structure search with the learned potential PET-MAD and D3 (248 atoms): 936 s on 16 vCPUs (AMD EPYC).", "r²SCAN+rVV10 potentials and edges of a bulk crystal in our DFT code (6 atoms): 5 s on 16 vCPUs (AMD EPYC).", "HSE06 band edges of a bulk crystal in our DFT code (6 atoms): 6 s on 16 vCPUs (AMD EPYC).", "r²SCAN+rVV10 relaxation of a slab in our DFT code, 2 runs (168 to 248 atoms): 403 to 1,642 s each on 16 vCPUs (AMD EPYC).", "r²SCAN+rVV10 single point of a slab in our DFT code (248 atoms): 353 s on 60 vCPUs (Intel Xeon).", "r²SCAN+rVV10 single point of a slab in our DFT code (168 atoms): 263 s on 16 vCPUs (AMD EPYC).", "r²SCAN+rVV10 relaxation of a slab in our DFT code, 5 runs (80 to 248 atoms): 319 to 12,275 s each on 16 vCPUs (AMD EPYC, Intel Xeon).", "r²SCAN+rVV10 single point of a slab in our DFT code, 2 runs (80 atoms): 241 to 266 s each on 16 vCPUs (AMD EPYC).", "r²SCAN+rVV10 single point of a slab in our DFT code (248 atoms): 3,605 s on 60 vCPUs (Intel Xeon)."]}